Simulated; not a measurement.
{"material": "R-3m CdCN₂(01-12) on P2/c GdTaO₄(001)", "family": "junctions of semiconductors and insulators", "design": {"substrate": "GdTaO4", "film": "CdCN2", "fit": 1}, "method": "One abrupt interface between two stoichiometric slabs in vacuum, at 0 K, with the film strained to the substrate. Indices are on the axes of each space group's standard setting. Each crystal was relaxed beforehand in r²SCAN+rVV10 in VASP. The learned potential PET-MAD ranked its faces and endings, and with D3 chose the arrangement, and but for magnetic metals and some other magnets set the film's thinning and inner displacements and each slab's far face, which DFT holds as they are. r²SCAN+rVV10 in our DFT code (PAW, 480 eV, dipole correction) relaxed up to 6 Å on each side of the interface, and the same atoms of each slab alone, for up to three pairs of endings. The values are those of the pair with the highest work of separation less the cost of its two cuts, which is the potential's less what the bare slabs gain in DFT. Band edges are those of the unstrained bulk crystals in HSE06, plus any spin–orbit shift from r²SCAN in VASP, lined up by the atoms' potentials in each slab's middle, and followed to the interface along any field there.", "check_against_measurements": {"summary": "The valence offsets were compared with published measurements on 103 pairs, whatever face was measured, and the conduction offsets on 40, many of them derived from measured gaps. They were 0.91 and 0.93 eV off (root mean square). Half of the valence offsets were within 0.38 eV, but 19 missed by over 1 eV, and the worst by 3.9 eV. Sorted afterwards, those with a face that is said to be made neutral by a partly filled plane, or with a warning of a field, did no better than predicting no change, and those with a gap of over 6 eV were about 1.2 eV off. The work and the dipole are unchecked. About a fifth of the library was added after this comparison: most of its magnets, ordered alloys and semimetals, every crystal of over 24 atoms, and those with Pr, Nd or a noble gas.", "properties": {"valence offset": {"bar": "missed, with a mean error in a change of 0.92 eV, against a bar of 0.35 and 1.76 for predicting no change", "least_change_taken_as_resolved": "0.95 eV"}, "conduction offset": {"bar": "missed, with a mean error in a change of 0.70 eV, against a bar of 0.35 and 1.42 for predicting no change", "least_change_taken_as_resolved": "0.95 eV"}}}, "known_limit": "Where our DFT code holds a lanthanide's 4f shell in the core, it uses pslibrary's PAW files with an added f projector. That projector was set by agreement with VASP, so a repeat in VASP isn't wholly independent. Our DFT code often warns that a k-mesh, which is shifted off Γ, lacks the crystal's symmetry. For 107 bulk crystals with that warning, the HSE06 gaps were within 0.1 eV of VASP's. Its effect on the slabs is untested.", "warnings": ["The 4f electrons of Gd are held in the core, as for a trivalent atom, by pslibrary's PAW files with an added f projector that was set by agreement with VASP.", "Nothing tests how far the two crystals would react in time, or whether this interface could be grown. Other faces, endings or oxygen contents can give very different values."], "caution": "Some of these results are doubtful; see the notes after them.", "substrate": {"formula": "GdTaO4", "space_group": "P2/c", "lattice_lengths_A": [5.141, 5.462, 5.326], "face": "(001)", "cells_in_the_ending": 1, "outer_planes_before_relaxing": "O, O at 0.5 Å, GdTa at 1.3 Å, O at 2.1 Å (the cut goes through a plane of O₂, and leaves it partly filled, with O)", "on_the_relaxed_bare_face": "each element's outermost atom lies at a depth of 0.0 Å for O, 1.1 Å for Gd and 1.1 Å for Ta", "hse06_gap_eV": 5.6, "r2scan_rvv10_gap_without_spin_orbit_coupling_eV": 4.54, "spin_orbit_coupling_included": true, "bare_ionisation_energy_eV": 8.46, "bare_electron_affinity_eV": 2.85}, "film": {"formula": "CdCN2", "space_group": "R-3m", "lattice_lengths_A": [3.533, 3.533, 14.586], "face": "(01-12)", "cells_in_the_ending": 1, "outer_planes_before_relaxing": "N, CdC at 0.5 Å, N at 1.0 Å, N at 2.8 Å", "on_the_relaxed_bare_face": "each element's outermost atom lies at a depth of 0.0 Å for N, 0.4 Å for C and 0.5 Å for Cd", "note": "The lattice lengths are the unstrained crystal's, and the bare levels the strained film's.", "hse06_gap_eV": 3.6, "r2scan_rvv10_gap_without_spin_orbit_coupling_eV": 2.73, "spin_orbit_coupling_included": true, "bare_ionisation_energy_eV": 5.7, "bare_electron_affinity_eV": 2.1}, "fit": "3 cells of CdCN₂(01-12) on 2 of GdTaO₄(001), with [01-1-1] along [100], in 56.2 Å² and 168 atoms; the film is strained by +3.1% and −2.5% in the plane and +0.6% along its normal", "values": {"valence_offset_eV": 2.45, "conduction_offset_eV": 0.44, "work_of_separation_J_per_m2": 0.97, "shortest_distance_across_A": 2.32, "interface_dipole_eV": -0.31, "alignment": "staggered (type II), with the lower conduction edge in GdTaO₄ and the higher valence edge in CdCN₂"}, "standard_errors": {}, "definitions": {"valence_offset_eV": "The film's valence edge less the substrate's.", "conduction_offset_eV": "The film's conduction edge less the substrate's.", "work_of_separation_J_per_m2": "The energy to part the interface into two relaxed slabs, with the film still strained.", "shortest_distance_across_A": "The shortest distance between an atom of the substrate and one of the film.", "interface_dipole_eV": "How far joining raises the film's levels against the substrate's, from where a common vacuum level puts them."}, "search": ["the learned potential PET-MAD, with D3's dispersion, relaxed 32 placings, and has a work of separation of 0.90 J/m² for this one", "GdTaO₄ ends, before relaxing and in one cell of its face, in O, O at 0.5 Å, GdTa at 1.3 Å, O at 2.1 Å (the cut goes through a plane of O₂, and leaves it partly filled, with O)", "CdCN₂ ends, before relaxing and in one cell of its face, in N, CdC at 0.5 Å, N at 1.0 Å, N at 2.8 Å", "the potential has no spin, and was given Y in place of Gd"], "other_endings": [], "bonding": "shortest distance across 2.32 Å (Cd–O, the film's atom first); contacts within 1.17 times their covalent radii and 0.7 Å of both atoms' shortest: Cd–O 5.3 per nm² at 2.32–2.37 Å, N–Gd 3.6 per nm² at 2.36–2.55 Å", "structure": {"cell_A": [[5.141, 0.0, 0.0], [0.0, 10.923, 0.0], [0.0, 0.0, 50.4]], "symbols": "O O Gd Ta O O O O Gd Ta O O O O Gd Ta O O O O Gd Ta O O O O Gd Ta O O O O Gd Ta O O O O Gd Ta O O O O Gd Ta O O O O Gd Ta O O O O Gd Ta O O O O Gd Ta O O O O Gd Ta O O O O Gd Ta O O O O Gd Ta O O N Cd C N N Cd C N N Cd C N N Cd C N N Cd C N N Cd C N N Cd C N N Cd C N N Cd C N N Cd C N N Cd C N N Cd C N N Cd C N N Cd C N N Cd C N N Cd C N N Cd C N N Cd C N N Cd C N N Cd C N N Cd C N", "substrate_atoms": 84, "positions_from_the_learned_potential_A": [[0.25, 2.74, 6.52], [3.38, 5.14, 6.7], [1.88, 1.29, 7.62], [4.48, 3.94, 7.57], [0.67, 5.08, 8.32], [3.16, 2.97, 8.66], [0.49, 2.45, 9.12], [3.1, 0.41, 9.39], [1.69, 4.16, 10.2], [4.28, 1.62, 10.21], [0.29, 0.4, 11.01], [2.93, 2.41, 11.42], [0.17, 3.02, 11.63], [2.78, 5.01, 12.05], [1.39, 1.28, 12.83], [3.96, 3.79, 12.83], [0.0, 5.01, 13.62], [2.63, 3.07, 14.11], [4.99, 2.39, 14.2], [2.47, 0.46, 14.7], [1.08, 4.18, 15.48], [3.65, 1.68, 15.48], [4.84, 0.46, 16.26], [2.32, 2.39, 16.76], [4.68, 3.07, 16.85], [2.16, 5.01, 17.34], [0.77, 1.28, 18.12], [3.34, 3.79, 18.12], [4.53, 5.01, 18.91], [1.96, 3.07, 19.37], [4.31, 2.35, 19.46], [1.8, 0.46, 19.97], [0.53, 4.2, 20.75], [2.94, 1.72, 20.77], [3.97, 0.38, 21.69], [1.65, 2.47, 21.96], [4.15, 3.15, 21.96], [1.47, 5.08, 22.86], [5.13, 1.41, 23.38], [3.19, 4.36, 23.23], [3.92, 5.7, 24.28], [3.41, 2.91, 24.38], [0.25, 8.2, 6.52], [3.38, 10.6, 6.7], [1.88, 6.76, 7.62], [4.48, 9.41, 7.57], [0.67, 10.54, 8.32], [3.16, 8.44, 8.66], [0.49, 7.91, 9.12], [3.1, 5.87, 9.39], [1.69, 9.62, 10.2], [4.28, 7.09, 10.21], [0.29, 5.86, 11.01], [2.93, 7.87, 11.42], [0.17, 8.48, 11.63], [2.78, 10.47, 12.05], [1.39, 6.74, 12.83], [3.96, 9.25, 12.83], [0.0, 10.47, 13.62], [2.63, 8.53, 14.11], [4.99, 7.86, 14.2], [2.47, 5.92, 14.7], [1.08, 9.64, 15.48], [3.65, 7.14, 15.48], [4.84, 5.92, 16.26], [2.32, 7.86, 16.76], [4.68, 8.53, 16.85], [2.16, 10.47, 17.34], [0.77, 6.74, 18.12], [3.34, 9.25, 18.12], [4.53, 10.47, 18.91], [2.01, 8.51, 19.35], [4.4, 7.84, 19.53], [1.86, 5.92, 20.0], [0.46, 9.68, 20.73], [3.06, 7.12, 20.76], [4.08, 5.79, 21.69], [1.72, 8.01, 21.82], [4.21, 8.48, 22.18], [1.34, 10.59, 22.67], [0.44, 7.03, 23.51], [2.85, 9.56, 23.17], [3.87, 10.59, 24.32], [2.23, 8.3, 24.31], [0.98, 0.64, 43.88], [2.3, 2.46, 43.43], [4.96, 0.64, 43.51], [3.78, 0.64, 43.12], [2.1, 9.74, 41.1], [3.54, 0.64, 40.72], [0.96, 2.46, 40.64], [4.97, 2.47, 40.18], [3.14, 0.6, 38.39], [4.6, 2.49, 37.86], [2.04, 0.67, 37.86], [0.93, 0.76, 37.33], [4.29, 9.7, 35.56], [0.62, 0.67, 35.03], [3.19, 2.49, 35.03], [2.09, 2.58, 34.5], [0.31, 0.6, 32.72], [1.77, 2.49, 32.19], [4.34, 0.67, 32.19], [3.24, 0.76, 31.66], [1.37, 9.83, 29.85], [2.87, 0.69, 29.3], [0.32, 2.49, 29.4], [4.34, 2.48, 28.9], [2.65, 0.71, 26.96], [4.1, 2.62, 26.56], [1.65, 1.01, 26.29], [0.69, 1.33, 25.62], [0.98, 7.93, 43.88], [2.3, 9.74, 43.43], [4.96, 7.92, 43.51], [3.78, 7.92, 43.12], [2.1, 6.1, 41.1], [3.54, 7.93, 40.72], [0.96, 9.74, 40.64], [4.97, 9.75, 40.18], [3.14, 7.88, 38.39], [4.6, 9.77, 37.86], [2.04, 7.96, 37.86], [0.93, 8.04, 37.33], [4.29, 6.06, 35.56], [0.62, 7.95, 35.03], [3.19, 9.78, 35.03], [2.09, 9.86, 34.5], [0.31, 7.88, 32.72], [1.77, 9.77, 32.19], [4.34, 7.96, 32.19], [3.24, 8.04, 31.66], [1.39, 6.15, 29.91], [2.81, 8.0, 29.37], [0.28, 9.8, 29.28], [4.32, 9.77, 28.72], [2.18, 7.96, 27.12], [3.76, 9.67, 26.44], [1.12, 7.93, 26.54], [0.05, 7.89, 25.9], [0.98, 4.28, 43.88], [2.3, 6.1, 43.43], [4.96, 4.28, 43.51], [3.78, 4.28, 43.12], [2.1, 2.46, 41.1], [3.54, 4.28, 40.72], [0.96, 6.1, 40.64], [4.97, 6.11, 40.18], [3.14, 4.24, 38.39], [4.6, 6.13, 37.86], [2.04, 4.32, 37.86], [0.93, 4.4, 37.33], [4.29, 2.42, 35.56], [0.62, 4.31, 35.03], [3.19, 6.14, 35.03], [2.09, 6.22, 34.5], [0.31, 4.24, 32.72], [1.77, 6.13, 32.19], [4.34, 4.32, 32.19], [3.24, 4.4, 31.66], [1.44, 2.49, 29.89], [2.89, 4.34, 29.4], [0.26, 6.21, 29.42], [4.29, 6.26, 28.93], [2.63, 4.35, 27.16], [3.91, 6.12, 26.6], [1.46, 4.4, 26.73], [0.34, 4.45, 26.3]], "relaxed_positions_A": [[0.25, 2.74, 6.52], [3.38, 5.14, 6.7], [1.88, 1.29, 7.62], [4.48, 3.94, 7.57], [0.67, 5.08, 8.32], [3.16, 2.97, 8.66], [0.49, 2.45, 9.12], [3.1, 0.41, 9.39], [1.69, 4.16, 10.2], [4.28, 1.62, 10.21], [0.29, 0.4, 11.01], [2.93, 2.41, 11.42], [0.17, 3.02, 11.63], [2.78, 5.01, 12.05], [1.39, 1.28, 12.83], [3.96, 3.79, 12.83], [0.0, 5.01, 13.62], [2.63, 3.07, 14.11], [4.99, 2.39, 14.2], [2.47, 0.46, 14.7], [1.08, 4.18, 15.48], [3.65, 1.68, 15.48], [4.84, 0.46, 16.26], [2.32, 2.39, 16.76], [4.68, 3.07, 16.85], [2.16, 5.01, 17.34], [0.77, 1.28, 18.12], [3.34, 3.79, 18.12], [4.53, 5.01, 18.91], [1.98, 3.07, 19.37], [4.34, 2.37, 19.5], [1.83, 0.45, 19.98], [0.51, 4.18, 20.78], [2.95, 1.71, 20.8], [3.97, 0.36, 21.71], [1.64, 2.45, 21.97], [4.12, 3.13, 22.03], [1.41, 5.03, 22.9], [5.14, 1.4, 23.46], [3.14, 4.32, 23.28], [3.83, 5.68, 24.32], [3.32, 2.89, 24.44], [0.25, 8.2, 6.52], [3.38, 10.6, 6.7], [1.88, 6.76, 7.62], [4.48, 9.41, 7.57], [0.67, 10.54, 8.32], [3.16, 8.44, 8.66], [0.49, 7.91, 9.12], [3.1, 5.87, 9.39], [1.69, 9.62, 10.2], [4.28, 7.09, 10.21], [0.29, 5.86, 11.01], [2.93, 7.87, 11.42], [0.17, 8.48, 11.63], [2.78, 10.47, 12.05], [1.39, 6.74, 12.83], [3.96, 9.25, 12.83], [0.0, 10.47, 13.62], [2.63, 8.53, 14.11], [4.99, 7.86, 14.2], [2.47, 5.92, 14.7], [1.08, 9.64, 15.48], [3.65, 7.14, 15.48], [4.84, 5.92, 16.26], [2.32, 7.86, 16.76], [4.68, 8.53, 16.85], [2.16, 10.47, 17.34], [0.77, 6.74, 18.12], [3.34, 9.25, 18.12], [4.53, 10.47, 18.91], [2.02, 8.51, 19.35], [4.39, 7.84, 19.54], [1.87, 5.91, 20.01], [0.46, 9.67, 20.76], [3.06, 7.12, 20.79], [4.04, 5.78, 21.73], [1.71, 7.99, 21.84], [4.19, 8.46, 22.21], [1.34, 10.56, 22.73], [0.41, 7.01, 23.58], [2.85, 9.52, 23.22], [3.88, 10.55, 24.36], [2.25, 8.25, 24.35], [1.02, 0.66, 43.93], [2.35, 2.48, 43.48], [5.01, 0.66, 43.56], [3.83, 0.65, 43.17], [2.15, 9.76, 41.16], [3.59, 0.66, 40.77], [1.01, 2.48, 40.69], [5.01, 2.48, 40.24], [3.19, 0.61, 38.45], [4.65, 2.51, 37.92], [2.08, 0.69, 37.92], [0.98, 0.77, 37.39], [4.34, 9.71, 35.61], [0.66, 0.69, 35.08], [3.24, 2.51, 35.08], [2.14, 2.59, 34.55], [0.36, 0.61, 32.77], [1.82, 2.51, 32.24], [4.39, 0.69, 32.24], [3.29, 0.77, 31.71], [1.41, 9.85, 29.9], [2.91, 0.71, 29.37], [0.35, 2.51, 29.44], [4.37, 2.5, 28.93], [2.65, 0.71, 27.02], [4.08, 2.64, 26.62], [1.63, 0.99, 26.38], [0.64, 1.28, 25.72], [1.02, 7.94, 43.93], [2.35, 9.76, 43.48], [5.01, 7.94, 43.56], [3.83, 7.94, 43.17], [2.15, 6.12, 41.16], [3.59, 7.94, 40.77], [1.01, 9.76, 40.69], [5.01, 9.76, 40.24], [3.19, 7.89, 38.45], [4.65, 9.79, 37.92], [2.08, 7.97, 37.92], [0.98, 8.05, 37.39], [4.34, 6.07, 35.61], [0.66, 7.97, 35.08], [3.24, 9.79, 35.08], [2.14, 9.87, 34.55], [0.36, 7.89, 32.77], [1.82, 9.79, 32.24], [4.39, 7.97, 32.24], [3.29, 8.05, 31.71], [1.41, 6.18, 29.96], [2.84, 8.01, 29.43], [0.32, 9.82, 29.33], [4.37, 9.79, 28.78], [2.2, 8.01, 27.17], [3.79, 9.7, 26.52], [1.13, 7.96, 26.59], [0.06, 7.9, 25.95], [1.02, 4.3, 43.93], [2.35, 6.12, 43.48], [5.01, 4.3, 43.56], [3.83, 4.3, 43.17], [2.15, 2.48, 41.16], [3.59, 4.3, 40.77], [1.01, 6.12, 40.69], [5.01, 6.12, 40.24], [3.19, 4.25, 38.45], [4.65, 6.15, 37.92], [2.08, 4.33, 37.92], [0.98, 4.41, 37.39], [4.34, 2.43, 35.61], [0.66, 4.33, 35.08], [3.24, 6.15, 35.08], [2.14, 6.23, 34.55], [0.36, 4.25, 32.77], [1.82, 6.15, 32.24], [4.39, 4.33, 32.24], [3.29, 4.41, 31.71], [1.47, 2.51, 29.94], [2.9, 4.36, 29.45], [0.29, 6.23, 29.46], [4.31, 6.27, 28.95], [2.62, 4.37, 27.2], [3.92, 6.12, 26.65], [1.47, 4.42, 26.73], [0.37, 4.47, 26.24]], "largest_force_eV_per_A": 0.023}, "notes_on_the_results": {"warnings": ["GdTaO₄'s bare levels, and so the dipole, are those of its partly filled plane, and may be far from a real surface's. So may the line-up, where the crystals hardly bond.", "The joined cell has rearranged, moving an atom of O in GdTaO₄ by 2.0 Å, and another search could end elsewhere."]}, "run_times": ["structure search with the learned potential PET-MAD and D3 (168 atoms): 397 s on 16 vCPUs (Intel Xeon).", "r²SCAN+rVV10 potentials and edges of a bulk crystal in our DFT code (12 atoms): 5 s on 16 vCPUs (AMD EPYC).", "HSE06 band edges of a bulk crystal in our DFT code (12 atoms): 31 s on 16 vCPUs (AMD EPYC).", "r²SCAN+rVV10 potentials and edges of a bulk crystal in our DFT code (4 atoms): 4 s on 16 vCPUs (AMD EPYC).", "HSE06 band edges of a bulk crystal in our DFT code (4 atoms): 6 s on 16 vCPUs (AMD EPYC).", "r²SCAN+rVV10 relaxation of a slab in our DFT code, 2 runs (84 to 168 atoms): 411 to 2,953 s each on 16 vCPUs (AMD EPYC, Intel Xeon).", "r²SCAN+rVV10 single point of a slab in our DFT code, 2 runs (84 to 168 atoms): 65 to 311 s each on 16 vCPUs (AMD EPYC).", "r²SCAN+rVV10 relaxation of a slab in our DFT code (84 atoms): 66 s on 16 vCPUs (AMD EPYC).", "r²SCAN+rVV10 single point of a slab in our DFT code (84 atoms): 21 s on 16 vCPUs (AMD EPYC)."]}